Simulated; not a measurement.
{"subject": "a clean grain boundary", "material": "ZrN (rock salt)", "boundary": "Σ3 (110) twist boundary", "method": "Plane-wave PAW DFT in our DFT code, at 0 K, without vibrations or spin–orbit coupling. The cell is a periodic bicrystal of 106 atoms, with two equivalent boundaries about 15 Å apart. r²SCAN relaxed its atoms (to 0.01 eV/Å, from a shaken start in place of the program's test for saddles) and its third vector, with the other two held at r²SCAN's bulk lattice. The boundary's energy is the bicrystal's excess over the perfect crystal, on the same k-points in the plane. The work of separation is the energy to part one boundary into two faces in the same repeat, so it has no plastic work and no larger reconstruction. The faces are as the cut leaves them, and may keep part of the boundary. r²SCAN relaxed the faces on a coarser mesh, and their energy is on the bicrystal's. The values in PBEsol and RPBE are single points on r²SCAN's structures, scaled evenly to each method's own bulk volume. The bicrystal's mesh has 80 k-points, a Gaussian smearing of 0.15 eV is extrapolated to none, and the smooth cutoff's middle is 510 eV in r²SCAN, 480 eV in PBEsol and 480 eV in RPBE. The search for lower electronic states was on for these energies.", "search": "Potentials only proposed the structures. 2,238 trials, many with annealing, varied the grains' slide and the boundary's number of atoms, in repeats of up to 2 coincidence cells, at the crystal's own composition. Most ran on the learned potential NEP89, and the learned potential PET-MAD ranked the best. The first two searches, which were independent, ended on the same energy. r²SCAN relaxed 4 candidates, and this is the lowest that ended soundly, or the simplest within 0.003 J/m² plus 0.7% of it. The cut is the weakest that the potential found among 61 flat and wavy ones, with the two weakest compared in r²SCAN.", "lab_check": "Our energies of conducting compounds' boundaries have no lab check, as we found no usable measurement.", "our_tests": "These are of samples from all our crystals. Of 62 boundaries searched again, about three times as long and from other seeds, 4 fell by 3 to 5% in energy and no other by over 1%. In 30, grains 1.7 times as thick changed the energy by 1.3% on average (at most 6.5%), and the excess volume by 0.03 Å (10% of its mean). Relaxing 13 again, with no symmetry and the program's own tolerances and test for saddles, left 12 within 0.5%, while one grain of the other transformed. On six, VASP's r²SCAN was within 3% of our DFT code's in the work of separation, and in the energy within 4%, or 0.003 J/m² for a twin of 0.02.", "doubts": ["Its work of separation is an upper bound, as a larger repeat or a further search may find a weaker cut."], "geometry": {"disorientation_deg": 60.0, "lower_grain's_directions": {"x": "[1-12]", "y": "[1-1-1]"}, "r²SCAN_lattice_constants_A": [4.586, 4.586, 4.586], "in_series": ["twist on (110), at 70.5° (the twist angle)"]}, "boundary_energy_J_m2": {"r²SCAN": 2.279, "PBEsol": 2.624, "RPBE": 1.999}, "work_of_separation_J_m2": {"r²SCAN": 2.92, "PBEsol": 3.02, "RPBE": 2.33}, "agreement": "The methods agree on the sign of the boundary's energy, and span 27% of r²SCAN's value. The methods agree on the sign of the work of separation, and span 24% of r²SCAN's value.", "r²SCAN_plain_faces": {"about": "r²SCAN relaxed the perfect crystal's slab, 14 Å thick or more and in its smallest repeat, at the flat cut on this plane that the potential found weakest. Where the grains' planes differ, it's the mean of their two slabs. The work to those faces is the work of that cleaving less the boundary's energy.", "work_of_cleaving_the_perfect_crystal_J_m2": 5.46, "work_of_separation_to_those_faces_J_m2": 3.18}, "r²SCAN_form": {"about": "A bond joins unlike atoms within 2.87 Å, so any between like atoms go uncounted. An atom is disturbed if its nearest shells, of twelve or more atoms, lie, as a root mean square, over a tenth of the shortest bond from their places in either grain. A hole's radius is the distance from its middle to the nearest nucleus. Counts are for one boundary.", "excess_volume_A3_per_A2": 0.91, "repeat_in_coincidence_cells": 1, "repeat's_area_A2": 44.6, "the_boundary's_plane_is": "no mirror or glide plane", "disturbed_atoms_per_nm2": 53.8, "net_bonds_missing_per_nm2": 22.4, "bonds_cut_in_separation_per_nm2": 9.0, "shortest_distances_A": {"bicrystal": {"N–N": 3.01, "N–Zr": 2.13, "Zr–Zr": 3.1}, "bulk": {"N–N": 3.24, "N–Zr": 2.29, "Zr–Zr": 3.24}}, "roomiest_hole's_radius_A": {"bicrystal": 2.54, "bulk": 1.99}}, "r²SCAN_sites": {"about": "The 12 most disturbed of the boundary's unlike sites, and then the bulk's.", "columns": ["element", "height_over_the_boundary_A", "in_each_repeat", "bonds", "shortest_bond_A", "mean_bond_A", "voronoi_volume_A3", "bader_charge_e"], "rows": [["Zr", 0.66, 2, 5, 2.13, 2.24, 14.1, 2.09], ["N", 0.87, 2, 4, 2.13, 2.16, 14.9, -1.8], ["N", 0.81, 2, 5, 2.21, 2.26, 14.2, -1.89], ["Zr", 0.81, 2, 4, 2.2, 2.27, 16.5, 1.43], ["Zr", 2.36, 2, 5, 2.14, 2.25, 14.1, 1.92], ["N", 2.39, 2, 5, 2.2, 2.24, 14.1, -1.89], ["Zr", 2.25, 2, 6, 2.18, 2.27, 11.7, 2.13], ["N", 2.36, 2, 5, 2.17, 2.26, 14.2, -1.84], ["Zr", 2.43, 2, 5, 2.22, 2.28, 14.3, 1.61], ["N", 2.33, 2, 6, 2.25, 2.32, 12.4, -1.94], ["Zr", 3.89, 2, 6, 2.22, 2.29, 12.1, 2.03], ["N", 3.98, 2, 6, 2.26, 2.28, 11.9, -1.99], ["Zr", "bulk", null, 6, 2.29, 2.29, 12.1, 1.98], ["N", "bulk", null, 6, 2.29, 2.29, 12.1, -1.98]]}, "r²SCAN_other_forms": [{"repeat_in_coincidence_cells": 1, "boundary_energy_J_m2": 2.399, "excess_volume_A3_per_A2": 1.11}, {"repeat_in_coincidence_cells": 1, "boundary_energy_J_m2": 2.424, "excess_volume_A3_per_A2": 0.96}], "r²SCAN_structure": {"about": "The relaxed bicrystal, in Cartesian Å. One boundary lies at z = 15.22, and the other at about 1.", "cell": [[5.617, 0.0, 0.0], [0.0, 7.943, 0.0], [0.931, 2.861, 30.46]], "atoms": ["Zr 1.99 5.04 0.14", "Zr 4.80 2.80 1.47", "N 0.89 1.28 1.61", "Zr 2.74 7.91 1.62", "N 2.96 3.92 1.67", "Zr 1.85 2.64 3.05", "N 3.71 1.35 3.14", "N 5.58 3.91 3.16", "Zr 3.72 5.26 3.17", "N 1.90 6.63 3.19", "Zr 5.66 7.93 3.23", "Zr 0.95 5.31 4.69", "N 2.81 3.99 4.73", "N 0.94 1.34 4.75", "Zr 4.64 2.61 4.76", "N 4.68 6.60 4.78", "Zr 2.84 7.96 4.78", "N 5.61 3.97 6.37", "Zr 3.76 5.30 6.39", "Zr 5.61 7.93 6.39", "N 1.88 6.61 6.39", "Zr 1.86 2.67 6.40", "N 3.74 1.33 6.43", "N 0.93 1.33 8.00", "Zr 0.94 5.29 8.01", "N 2.81 3.97 8.01", "Zr 2.81 7.94 8.01", "Zr 4.68 2.65 8.01", "N 4.68 6.61 8.02", "N 1.87 6.62 9.59", "Zr 3.75 5.27 9.63", "N 3.74 1.33 9.63", "Zr 1.85 2.65 9.64", "Zr 5.62 7.96 9.64", "N 5.62 3.97 9.65", "N 0.94 1.34 11.24", "Zr 2.77 7.93 11.24", "Zr 0.98 5.33 11.26", "N 4.67 6.60 11.27", "N 2.80 3.95 11.29", "Zr 4.67 2.63 11.33", "Zr 5.58 7.95 12.80", "N 3.72 1.31 12.83", "Zr 1.90 2.68 12.86", "N 5.66 4.04 12.87", "N 1.90 6.59 12.89", "Zr 3.77 5.30 12.97", "N 2.66 4.02 14.35", "Zr 2.87 7.98 14.40", "N 4.73 6.66 14.41", "Zr 0.82 5.15 14.56", "Zr 3.62 2.90 15.88", "N 1.92 9.33 16.03", "Zr 5.68 8.02 16.03", "N 5.47 4.04 16.09", "Zr 0.96 2.75 17.47", "N 4.71 9.41 17.55", "N 2.84 4.02 17.58", "Zr 4.71 5.38 17.58", "N 0.90 6.75 17.61", "Zr 2.76 8.04 17.65", "Zr 1.86 5.42 19.11", "N 5.61 4.11 19.15", "Zr 3.79 2.72 19.17", "N 1.86 9.39 19.17", "Zr 5.57 8.07 19.20", "N 3.75 6.71 19.20", "N 2.81 4.08 20.79", "N 0.93 6.71 20.80", "Zr 0.94 2.77 20.80", "Zr 4.66 5.42 20.81", "Zr 2.81 8.04 20.81", "N 4.68 9.38 20.85", "N 5.62 4.07 22.42", "Zr 5.62 8.04 22.43", "N 1.87 9.39 22.43", "Zr 3.75 2.76 22.44", "N 3.74 6.73 22.44", "Zr 1.86 5.40 22.45", "Zr 4.68 5.40 24.03", "N 2.81 4.07 24.05", "Zr 2.80 8.05 24.05", "N 4.68 9.36 24.05", "Zr 0.93 2.76 24.06", "N 0.93 6.73 24.07", "N 1.87 9.36 25.63", "Zr 1.89 5.39 25.67", "Zr 3.74 2.77 25.67", "Zr 5.60 8.03 25.68", "N 5.62 4.09 25.68", "N 3.73 6.73 25.69", "N 2.80 4.10 27.28", "Zr 0.97 2.73 27.29", "N 4.68 9.36 27.31", "Zr 2.76 8.08 27.31", "N 0.94 6.70 27.33", "Zr 4.69 5.39 27.38", "Zr 3.79 2.76 28.84", "N 5.64 4.06 28.87", "Zr 1.84 5.43 28.90", "N 3.70 6.79 28.91", "N 1.84 9.34 28.93", "Zr 5.59 8.05 29.01", "N 1.08 6.77 30.39", "Zr 6.49 10.72 30.45", "N 4.63 9.41 30.46"]}, "notes_on_the_results": {"doubts": ["In r²SCAN, PBEsol and RPBE the cleaved cell is spin-polarised."]}, "run_times": ["search for the boundary's low forms, on the learned potential NEP89 (in LAMMPS) and the learned potential PET-MAD, 2 runs: 1,037 to 1,066 s each on 16 vCPUs (Intel Xeon).", "r²SCAN relaxation of the bulk, in our DFT code (2 atoms): 17 s on 16 vCPUs (AMD EPYC).", "r²SCAN relaxation of one form of the boundary, with single points of it and of the perfect crystal, in our DFT code, 3 runs (100 to 106 atoms): 687 to 2,144 s each on 16 vCPUs (AMD EPYC, Intel Xeon).", "r²SCAN relaxation of one form of the boundary, with single points of it and of the perfect crystal, in our DFT code (188 atoms): 517 s on 32 vCPUs (AMD EPYC).", "r²SCAN single points of the bicrystal and the perfect crystal, in our DFT code, 3 runs (100 to 106 atoms): 61 to 78 s each on one H100.", "search for the weakest cut, on the learned potential PET-MAD (106 atoms): 83 s on 16 vCPUs (Intel Xeon).", "r²SCAN relaxation and single point of the cleaved cell, in our DFT code, 2 runs (106 atoms): 97 to 188 s each on one H100.", "PBEsol relaxation of the bulk, in our DFT code (2 atoms): 16 s on 16 vCPUs (AMD EPYC).", "PBEsol single points of the bicrystal and the perfect crystal, in our DFT code (106 atoms): 30 s on one H100.", "PBEsol single point of the cleaved cell, in our DFT code (106 atoms): 64 s on one H100.", "RPBE relaxation of the bulk, in our DFT code (2 atoms): 15 s on 16 vCPUs (AMD EPYC).", "RPBE single points of the bicrystal and the perfect crystal, in our DFT code (106 atoms): 35 s on one H100.", "RPBE single point of the cleaved cell, in our DFT code (106 atoms): 52 s on one H100.", "search for the perfect crystal's weakest flat cut, on the learned potential PET-MAD (18 atoms): 27 s on 8 vCPUs (AMD EPYC).", "r²SCAN relaxation and single point of the cleaved cell, in our DFT code (18 atoms): 820 s on 8 vCPUs (AMD EPYC)."]}